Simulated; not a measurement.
{"formula": "ZrNi2Sn2", "space_group": "P4/nmm", "property": "plasma frequency and Fermi velocity", "method": {"name": "r²SCAN", "program": "The DFT code and BoltzTraP2 26.3.1", "known_error": "In our tests on 28 metals, its plasma frequencies missed the measured ones by 13% in the median and were mostly too high, most of all in the magnets Fe and FeSn, at 1.7 and 2.6 times the measured."}, "notes": ["BoltzTraP2 interpolated the bands from 126 irreducible k-points. The sums over the Fermi surface are at 300 K, without spin–orbit coupling. The plasma frequency is Drude's, unscreened. All electrons are taken to have one mean free path λ, which isn't calculated. Correlations that make electrons heavier are left out."], "values": {"plasma_frequency_eV": 3.81, "rms_fermi_velocity_1e5_m_per_s": 4.98, "resistivity_times_mean_free_path_1e-16_ohm_m2": 17.5, "lowest_plasma_frequency_eV": 3.52, "highest_plasma_frequency_eV": 3.95, "resistivity_times_mean_free_path_along_best_axis_1e-16_ohm_m2": 15.6, "resistivity_times_mean_free_path_along_worst_axis_1e-16_ohm_m2": 22.9}, "structure": {"origin_choice": 2, "cell": {"a": 4.171, "c": 10.304}, "sites": [["Zr", "2c", 0.25, 0.25, 0.2232], ["Ni", "2a", 0.75, 0.25, 0], ["Ni", "2c", 0.25, 0.25, 0.637], ["Sn", "2b", 0.75, 0.25, 0.5], ["Sn", "2c", 0.25, 0.25, 0.8692]], "relaxed_in": "r²SCAN", "starting_structure": "a guess, made by putting other elements into a known structure and scaling its cell"}, "ground_state": {"method": "r²SCAN", "program": "dft", "energy_above_hull_meV_per_atom": 287, "magnetic_order": "none"}, "notes_on_the_results": {"notes": ["The plasma frequency is 3.95 eV in the ab plane and 3.52 along c, with a root mean square of 3.81. On their own k-mesh, these sums have 0.40 states per eV and atom at the Fermi level.", "The resistivity times λ is 15.6 × 10⁻¹⁶ Ω m² in the ab plane and 22.9 along c, with a harmonic mean of 17.5."]}, "run_times": {"this_property": ["r²SCAN single point with band energies (10 atoms, 256 k-points, bands at 50 k-points): 17 s on 4 vCPUs (AMD EPYC).", "r²SCAN single point with band energies, 2 runs (10 atoms, 256 k-points): 10 s (bands at 126 k-points) and 19 s (bands at 320 k-points) on 16 vCPUs (AMD EPYC).", "BoltzTraP2, band interpolation and Boltzmann transport, 2 runs (10 atoms, 5 bands): 4 s (50 irreducible k-points) and 4 s (126 irreducible k-points) on 4 vCPUs (AMD EPYC).", "Together these used 9.4 vCPU-minutes."]}}